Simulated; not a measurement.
{"material": "P2₁/m ZrSe₃(001) on I-4 ZnAl₂Se₄(100)", "family": "junctions of semiconductors and insulators", "design": {"substrate": "ZnAl2Se4", "film": "ZrSe3", "fit": 1}, "method": "One abrupt interface between two stoichiometric slabs in vacuum, at 0 K, with the film strained to the substrate. Indices are on the axes of each space group's standard setting. Each crystal was relaxed beforehand in r²SCAN+rVV10 in VASP. The learned potential PET-MAD ranked its faces and endings, and with D3 chose the arrangement, and but for magnetic metals and some other magnets set the film's thinning and inner displacements and each slab's far face, which DFT holds as they are. r²SCAN+rVV10 in our DFT code (PAW, 480 eV, dipole correction) relaxed up to 6 Å on each side of the interface, and the same atoms of each slab alone, for up to three pairs of endings. The values are those of the pair with the highest work of separation less the cost of its two cuts, which is the potential's less what the bare slabs gain in DFT. Band edges are those of the unstrained bulk crystals in HSE06, plus any spin–orbit shift from r²SCAN in VASP, lined up by the atoms' potentials in each slab's middle, and followed to the interface along any field there.", "check_against_measurements": {"summary": "The valence offsets were compared with published measurements on 103 pairs, whatever face was measured, and the conduction offsets on 40, many of them derived from measured gaps. They were 0.91 and 0.93 eV off (root mean square). Half of the valence offsets were within 0.38 eV, but 19 missed by over 1 eV, and the worst by 3.9 eV. Sorted afterwards, those with a face that is said to be made neutral by a partly filled plane, or with a warning of a field, did no better than predicting no change, and those with a gap of over 6 eV were about 1.2 eV off. The work and the dipole are unchecked. About a fifth of the library was added after this comparison: most of its magnets, ordered alloys and semimetals, every crystal of over 24 atoms, and those with Pr, Nd or a noble gas.", "properties": {"valence offset": {"bar": "missed, with a mean error in a change of 0.92 eV, against a bar of 0.35 and 1.76 for predicting no change", "least_change_taken_as_resolved": "0.95 eV"}, "conduction offset": {"bar": "missed, with a mean error in a change of 0.70 eV, against a bar of 0.35 and 1.42 for predicting no change", "least_change_taken_as_resolved": "0.95 eV"}}}, "known_limit": "Our DFT code often warns that a k-mesh, which is shifted off Γ, lacks the crystal's symmetry. For 107 bulk crystals with that warning, the HSE06 gaps were within 0.1 eV of VASP's. Its effect on the slabs is untested.", "warnings": ["Nothing tests how far the two crystals would react in time, or whether this interface could be grown. Other faces, endings or oxygen contents can give very different values."], "caution": "Some of these results are doubtful; see the notes after them.", "substrate": {"formula": "ZnAl2Se4", "space_group": "I-4", "lattice_lengths_A": [5.543, 5.543, 10.852], "face": "(100)", "cells_in_the_ending": 1, "outer_planes_before_relaxing": "Se₂, ZnAl₂ at 1.5 Å, Se₄ at 2.8 Å (the cut goes through a plane of Se₄, and leaves it partly filled, with Se₂)", "on_the_relaxed_bare_face": "each element's outermost atom lies at a depth of 0.0 Å for Se, 1.3 Å for Al and 1.8 Å for Zn", "hse06_gap_eV": 3.23, "r2scan_rvv10_gap_without_spin_orbit_coupling_eV": 2.89, "spin_orbit_coupling_included": true, "bare_ionisation_energy_eV": 7.28, "bare_electron_affinity_eV": 4.05}, "film": {"formula": "ZrSe3", "space_group": "P2_1/m", "lattice_lengths_A": [5.418, 3.761, 9.544], "face": "(001)", "cells_in_the_ending": 1, "outer_planes_before_relaxing": "Se₂, Zr at 1.7 Å, Se at 2.6 Å", "on_the_relaxed_bare_face": "each element's outermost atom lies at a depth of 0.0 Å for Se and 1.7 Å for Zr", "note": "The lattice lengths are the unstrained crystal's, and the bare levels the strained film's.", "hse06_gap_eV": 0.95, "r2scan_rvv10_gap_without_spin_orbit_coupling_eV": 0.56, "spin_orbit_coupling_included": true, "bare_ionisation_energy_eV": 5.6, "bare_electron_affinity_eV": 4.66}, "fit": "3 cells of ZrSe₃(001) on 1 of ZnAl₂Se₄(100), with [100] along [010], in 60.2 Å² and 121 atoms; the film is strained by +2.3% and −3.8% in the plane and +1.6% along its normal", "values": {"valence_offset_eV": 1.71, "conduction_offset_eV": -0.58, "work_of_separation_J_per_m2": 0.17, "shortest_distance_across_A": 3.65, "interface_dipole_eV": 0.03, "alignment": "straddling (type I), with the lower conduction edge in ZrSe₃ and the higher valence edge in ZrSe₃"}, "standard_errors": {}, "definitions": {"valence_offset_eV": "The film's valence edge less the substrate's.", "conduction_offset_eV": "The film's conduction edge less the substrate's.", "work_of_separation_J_per_m2": "The energy to part the interface into two relaxed slabs, with the film still strained.", "shortest_distance_across_A": "The shortest distance between an atom of the substrate and one of the film.", "interface_dipole_eV": "How far joining raises the film's levels against the substrate's, from where a common vacuum level puts them."}, "search": ["the learned potential PET-MAD, with D3's dispersion, relaxed 32 placings, and has a work of separation of 0.17 J/m² for this one", "ZnAl₂Se₄ ends, before relaxing and in one cell of its face, in Se₂, ZnAl₂ at 1.5 Å, Se₄ at 2.8 Å (the cut goes through a plane of Se₄, and leaves it partly filled, with Se₂)", "ZrSe₃ ends, before relaxing and in one cell of its face, in Se₂, Zr at 1.7 Å, Se at 2.6 Å"], "other_endings": [], "bonding": "shortest distance across 3.65 Å (Se–Se, the film's atom first); contacts within 1.17 times their covalent radii and 0.7 Å of both atoms' shortest: none", "structure": {"cell_A": [[5.543, 0.0, 0.0], [0.0, 10.852, 0.0], [0.0, 0.0, 61.44]], "symbols": "Se Se Zn Al Al Se Se Se Se Zn Al Al Se Se Se Se Zn Al Al Se Se Se Se Zn Al Al Se Se Se Se Zn Al Al Se Se Se Se Zn Al Al Se Se Se Se Zn Al Al Se Se Se Se Zr Se Se Zr Se Se Se Se Zr Se Se Zr Se Se Se Se Zr Se Se Zr Se Se Se Se Zr Se Se Zr Se Se Se Se Zr Se Se Zr Se Se Se Se Zr Se Se Zr Se Se Se Se Zr Se Se Zr Se Se Se Se Zr Se Se Zr Se Se Se Se Zr Se Se Zr Se Se", "substrate_atoms": 49, "positions_from_the_learned_potential_A": [[1.46, 1.28, 6.53], [4.11, 4.14, 6.64], [0.35, 0.46, 8.36], [5.17, 4.98, 8.46], [2.74, 2.65, 7.87], [4.13, 6.88, 9.42], [1.45, 9.42, 9.47], [1.42, 3.95, 9.53], [4.1, 1.47, 9.57], [2.76, 5.45, 10.92], [2.79, 10.84, 10.88], [0.01, 8.15, 10.9], [1.37, 1.41, 12.22], [4.23, 3.99, 12.27], [4.08, 9.42, 12.3], [1.4, 6.86, 12.36], [0.0, 0.0, 13.67], [5.54, 5.43, 13.67], [2.77, 2.71, 13.67], [4.14, 6.86, 14.98], [1.46, 9.42, 15.04], [1.31, 3.99, 15.07], [4.17, 1.43, 15.13], [2.77, 5.43, 16.44], [2.77, 0.0, 16.44], [0.0, 8.14, 16.44], [1.37, 1.43, 17.75], [4.23, 3.99, 17.81], [4.08, 9.42, 17.85], [1.4, 6.86, 17.9], [0.0, 0.0, 19.21], [0.0, 5.43, 19.21], [2.77, 2.71, 19.21], [4.14, 6.88, 20.51], [1.45, 9.41, 20.58], [1.32, 4.01, 20.62], [4.17, 1.41, 20.67], [2.78, 5.48, 21.95], [2.75, 10.83, 21.99], [5.53, 8.16, 21.98], [1.45, 1.46, 23.33], [4.11, 3.96, 23.34], [4.08, 9.41, 23.42], [1.41, 6.9, 23.47], [5.2, 0.43, 24.52], [0.36, 4.99, 24.39], [2.8, 2.65, 25.0], [1.44, 4.15, 26.21], [4.07, 1.26, 26.35], [2.19, 4.51, 54.91], [5.39, 4.5, 54.91], [1.02, 6.31, 53.23], [3.79, 6.31, 52.3], [1.02, 4.5, 51.22], [3.79, 4.5, 50.3], [4.98, 6.23, 48.63], [2.63, 6.39, 48.59], [0.92, 4.43, 45.32], [4.12, 4.58, 45.29], [5.3, 6.31, 43.62], [2.53, 6.31, 42.7], [5.3, 4.51, 41.6], [2.53, 4.5, 40.69], [3.71, 6.23, 39.02], [1.37, 6.39, 38.98], [5.2, 4.43, 35.71], [2.85, 4.58, 35.68], [4.04, 6.31, 34.01], [1.26, 6.32, 33.08], [4.04, 4.51, 32.0], [1.27, 4.51, 31.08], [2.46, 6.31, 29.42], [0.12, 6.32, 29.36], [2.19, 8.13, 54.91], [5.39, 8.11, 54.91], [1.02, 9.93, 53.23], [3.79, 9.93, 52.3], [1.02, 8.12, 51.22], [3.79, 8.12, 50.3], [4.98, 9.85, 48.63], [2.63, 10.01, 48.59], [0.92, 8.05, 45.32], [4.12, 8.2, 45.29], [5.3, 9.93, 43.62], [2.53, 9.93, 42.7], [5.3, 8.12, 41.6], [2.53, 8.12, 40.69], [3.71, 9.85, 39.02], [1.37, 10.01, 38.98], [5.2, 8.05, 35.71], [2.85, 8.2, 35.68], [4.04, 9.93, 34.01], [1.26, 9.93, 33.09], [4.04, 8.12, 32.0], [1.26, 8.13, 31.06], [2.45, 9.92, 29.4], [0.1, 9.96, 29.37], [2.19, 0.89, 54.91], [5.39, 0.88, 54.91], [1.02, 2.7, 53.23], [3.79, 2.69, 52.3], [1.02, 0.89, 51.22], [3.79, 0.88, 50.3], [4.98, 2.61, 48.63], [2.63, 2.77, 48.59], [0.92, 0.82, 45.32], [4.12, 0.97, 45.29], [5.3, 2.7, 43.62], [2.53, 2.69, 42.7], [5.3, 0.89, 41.6], [2.53, 0.88, 40.69], [3.71, 2.61, 39.02], [1.37, 2.77, 38.98], [5.2, 0.82, 35.71], [2.85, 0.97, 35.68], [4.04, 2.7, 34.01], [1.27, 2.7, 33.09], [4.04, 0.89, 32.01], [1.26, 0.88, 31.08], [2.43, 2.68, 29.41], [0.08, 2.71, 29.45]], "relaxed_positions_A": [[1.46, 1.28, 6.53], [4.11, 4.14, 6.64], [0.35, 0.46, 8.36], [5.17, 4.98, 8.46], [2.74, 2.65, 7.87], [4.13, 6.88, 9.42], [1.45, 9.42, 9.47], [1.42, 3.95, 9.53], [4.1, 1.47, 9.57], [2.76, 5.45, 10.92], [2.79, 10.84, 10.88], [0.01, 8.15, 10.9], [1.37, 1.41, 12.22], [4.23, 3.99, 12.27], [4.08, 9.42, 12.3], [1.4, 6.86, 12.36], [0.0, 0.0, 13.67], [5.54, 5.43, 13.67], [2.77, 2.71, 13.67], [4.14, 6.86, 14.98], [1.46, 9.42, 15.04], [1.31, 3.99, 15.07], [4.17, 1.43, 15.13], [2.77, 5.43, 16.44], [2.77, 0.0, 16.44], [0.0, 8.14, 16.44], [1.37, 1.43, 17.75], [4.23, 3.99, 17.81], [4.08, 9.42, 17.85], [1.4, 6.86, 17.9], [0.0, 0.0, 19.21], [0.0, 5.43, 19.21], [2.77, 2.71, 19.21], [4.14, 6.88, 20.5], [1.45, 9.41, 20.57], [1.32, 4.01, 20.62], [4.17, 1.41, 20.67], [2.79, 5.48, 21.96], [2.76, 10.83, 21.99], [5.53, 8.16, 21.98], [1.45, 1.47, 23.31], [4.11, 3.96, 23.33], [4.08, 9.41, 23.42], [1.4, 6.89, 23.47], [5.21, 0.45, 24.52], [0.36, 4.98, 24.4], [2.81, 2.64, 25.0], [1.43, 4.14, 26.21], [4.07, 1.26, 26.35], [2.2, 4.51, 54.91], [5.4, 4.5, 54.91], [1.03, 6.31, 53.23], [3.8, 6.31, 52.3], [1.03, 4.51, 51.22], [3.8, 4.5, 50.3], [4.98, 6.23, 48.62], [2.64, 6.39, 48.59], [0.92, 4.43, 45.32], [4.12, 4.59, 45.28], [5.31, 6.31, 43.61], [2.53, 6.31, 42.69], [5.31, 4.51, 41.6], [2.54, 4.5, 40.68], [3.72, 6.23, 39.01], [1.38, 6.39, 38.97], [5.2, 4.43, 35.71], [2.86, 4.59, 35.67], [4.04, 6.31, 34.0], [1.27, 6.32, 33.09], [4.04, 4.51, 31.99], [1.27, 4.51, 31.08], [2.47, 6.31, 29.42], [0.11, 6.31, 29.37], [2.2, 8.13, 54.91], [5.4, 8.11, 54.91], [1.03, 9.93, 53.23], [3.8, 9.93, 52.3], [1.03, 8.12, 51.22], [3.8, 8.12, 50.3], [4.98, 9.85, 48.62], [2.64, 10.01, 48.59], [0.92, 8.05, 45.32], [4.12, 8.2, 45.28], [5.31, 9.93, 43.61], [2.53, 9.93, 42.69], [5.31, 8.12, 41.6], [2.54, 8.12, 40.68], [3.72, 9.85, 39.01], [1.38, 10.01, 38.97], [5.2, 8.05, 35.71], [2.86, 8.2, 35.67], [4.04, 9.93, 34.0], [1.27, 9.93, 33.09], [4.04, 8.12, 31.99], [1.27, 8.13, 31.07], [2.46, 9.93, 29.41], [0.1, 9.94, 29.38], [2.2, 0.89, 54.91], [5.4, 0.88, 54.91], [1.03, 2.7, 53.23], [3.8, 2.69, 52.3], [1.03, 0.89, 51.22], [3.8, 0.88, 50.3], [4.98, 2.61, 48.62], [2.64, 2.77, 48.59], [0.92, 0.82, 45.32], [4.12, 0.97, 45.28], [5.31, 2.7, 43.61], [2.53, 2.69, 42.69], [5.31, 0.89, 41.6], [2.54, 0.88, 40.68], [3.72, 2.61, 39.01], [1.38, 2.77, 38.97], [5.2, 0.82, 35.71], [2.86, 0.97, 35.67], [4.04, 2.7, 34.0], [1.27, 2.7, 33.1], [4.04, 0.89, 31.99], [1.27, 0.89, 31.08], [2.43, 2.7, 29.41], [0.08, 2.7, 29.45]], "largest_force_eV_per_A": 0.013}, "notes_on_the_results": {"warnings": ["ZnAl₂Se₄'s bare levels, and so the dipole, are those of its partly filled plane, and may be far from a real surface's. So may the line-up, where the crystals hardly bond."]}, "run_times": ["structure search with the learned potential PET-MAD and D3 (121 atoms): 163 s on 16 vCPUs (AMD EPYC).", "r²SCAN+rVV10 potentials and edges of a bulk crystal in our DFT code, 2 runs (7 to 8 atoms): 7 to 10 s each on 16 vCPUs (AMD EPYC).", "HSE06 band edges of a bulk crystal in our DFT code, 2 runs (7 to 8 atoms): 9 to 12 s each on 16 vCPUs (AMD EPYC).", "r²SCAN+rVV10 relaxation of a slab in our DFT code, 3 runs (49 to 121 atoms): 56 to 334 s each on 16 vCPUs (Intel Xeon).", "r²SCAN+rVV10 single point of a slab in our DFT code, 3 runs (49 to 121 atoms): 48 to 164 s each on 16 vCPUs (AMD EPYC, Intel Xeon)."]}